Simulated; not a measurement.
{"material": "I-42m Cu₂CdSnTe₄(001) on Pbcn Rh₂S₃(100)", "family": "junctions of semiconductors and insulators", "design": {"substrate": "Rh2S3", "film": "Cu2CdSnTe4", "fit": 1}, "method": "One abrupt interface between two stoichiometric slabs in vacuum, at 0 K, with the film strained to the substrate. Indices are on the axes of each space group's standard setting. Each crystal was relaxed beforehand in r²SCAN+rVV10 in VASP. The learned potential PET-MAD ranked its faces and endings, and with D3 chose the arrangement, and but for magnetic metals and some other magnets set the film's thinning and inner displacements and each slab's far face, which DFT holds as they are. r²SCAN+rVV10 in our DFT code (PAW, 480 eV, dipole correction) relaxed up to 6 Å on each side of the interface, and the same atoms of each slab alone, for up to three pairs of endings. The values are those of the pair with the highest work of separation less the cost of its two cuts, which is the potential's less what the bare slabs gain in DFT. Band edges are those of the unstrained bulk crystals in HSE06, plus any spin–orbit shift from r²SCAN in VASP, lined up by the atoms' potentials in each slab's middle, and followed to the interface along any field there.", "check_against_measurements": {"summary": "The valence offsets were compared with published measurements on 103 pairs, whatever face was measured, and the conduction offsets on 40, many of them derived from measured gaps. They were 0.91 and 0.93 eV off (root mean square). Half of the valence offsets were within 0.38 eV, but 19 missed by over 1 eV, and the worst by 3.9 eV. Sorted afterwards, those with a face that is said to be made neutral by a partly filled plane, or with a warning of a field, did no better than predicting no change, and those with a gap of over 6 eV were about 1.2 eV off. The work and the dipole are unchecked. About a fifth of the library was added after this comparison: most of its magnets, ordered alloys and semimetals, every crystal of over 24 atoms, and those with Pr, Nd or a noble gas.", "properties": {"valence offset": {"bar": "missed, with a mean error in a change of 0.92 eV, against a bar of 0.35 and 1.76 for predicting no change", "least_change_taken_as_resolved": "0.95 eV"}, "conduction offset": {"bar": "missed, with a mean error in a change of 0.70 eV, against a bar of 0.35 and 1.42 for predicting no change", "least_change_taken_as_resolved": "0.95 eV"}}}, "warnings": ["Spin–orbit coupling may close or invert Cu₂CdSnTe₄'s gap, which these edges don't allow for, so they may be out by a few tenths of an eV.", "Nothing tests how far the two crystals would react in time, or whether this interface could be grown. Other faces, endings or oxygen contents can give very different values."], "caution": "Some of these results are doubtful; see the notes after them.", "substrate": {"formula": "Rh2S3", "space_group": "Pbcn", "lattice_lengths_A": [8.486, 5.989, 6.145], "face": "(100)", "cells_in_the_ending": 1, "outer_planes_before_relaxing": "S₂, Rh₂ at 0.4 Å, S₂ at 1.3 Å, Rh₂ at 2.2 Å", "on_the_relaxed_bare_face": "each element's outermost atom lies at a depth of 0.0 Å for S and 0.5 Å for Rh", "hse06_gap_eV": 1.14, "r2scan_rvv10_gap_without_spin_orbit_coupling_eV": 0.46, "spin_orbit_coupling_included": true, "bare_ionisation_energy_eV": 5.7, "bare_electron_affinity_eV": 4.55}, "film": {"formula": "Cu2CdSnTe4", "space_group": "I-42m", "lattice_lengths_A": [6.214, 6.214, 12.35], "face": "(001)", "cells_in_the_ending": 1, "outer_planes_before_relaxing": "Cu, Te₂ at 1.3 Å (the cut goes through a plane of Cu₂, and leaves it partly filled, with Cu)", "on_the_relaxed_bare_face": "each element's outermost atom lies at a depth of 0.0 Å for Te, 0.0 Å for Cu, 1.7 Å for Cd and 1.8 Å for Sn", "note": "The lattice lengths are the unstrained crystal's, and the bare levels the strained film's.", "hse06_gap_eV": 0.51, "r2scan_rvv10_gap_without_spin_orbit_coupling_eV": 0.17, "spin_orbit_coupling_included": true, "bare_ionisation_energy_eV": 4.83, "bare_electron_affinity_eV": 4.31}, "fit": "1 cell of Cu₂CdSnTe₄(001) on 1 of Rh₂S₃(100), with [100] along [010], in 36.8 Å² and 92 atoms; the film is strained by −1.1% and −3.6% in the plane and +3.2% along its normal", "values": {"valence_offset_eV": 0.07, "conduction_offset_eV": -0.57, "work_of_separation_J_per_m2": 1.0, "shortest_distance_across_A": 2.31, "interface_dipole_eV": -0.81, "alignment": "between types I and II, as the two valence edges are nearly level"}, "standard_errors": {}, "definitions": {"valence_offset_eV": "The film's valence edge less the substrate's.", "conduction_offset_eV": "The film's conduction edge less the substrate's.", "work_of_separation_J_per_m2": "The energy to part the interface into two relaxed slabs, with the film still strained.", "shortest_distance_across_A": "The shortest distance between an atom of the substrate and one of the film.", "interface_dipole_eV": "How far joining raises the film's levels against the substrate's, from where a common vacuum level puts them."}, "search": ["the learned potential PET-MAD, with D3's dispersion, relaxed 32 placings, and has a work of separation of 0.96 J/m² for this one", "Rh₂S₃ ends, before relaxing and in one cell of its face, in S₂, Rh₂ at 0.4 Å, S₂ at 1.3 Å, Rh₂ at 2.2 Å", "Cu₂CdSnTe₄ ends, before relaxing and in one cell of its face, in Cu, Te₂ at 1.3 Å (the cut goes through a plane of Cu₂, and leaves it partly filled, with Cu)"], "other_endings": [], "bonding": "shortest distance across 2.31 Å (Cu–S, the film's atom first); contacts within 1.17 times their covalent radii and 0.7 Å of both atoms' shortest: Cu–S 5.4 per nm² at 2.31–2.50 Å, Te–Rh 5.4 per nm² at 2.66–2.69 Å, Cu–Rh 2.7 per nm² at 2.76 Å", "structure": {"cell_A": [[5.989, 0.0, 0.0], [0.0, 6.145, 0.0], [0.0, 0.0, 64.0]], "symbols": "S S Rh Rh S S Rh Rh S S S S Rh Rh S S Rh Rh S S S S Rh Rh S S Rh Rh S S S S Rh Rh S S Rh Rh S S S S Rh Rh S S Rh Rh S S S S Rh Rh S S Rh Rh S S Cu Te Te Cd Sn Te Te Cu Cu Te Te Cd Sn Te Te Cu Cu Te Te Cd Sn Te Te Cu Cu Te Te Cd Sn Te Te Cu", "substrate_atoms": 60, "positions_from_the_learned_potential_A": [[3.63, 0.63, 7.78], [2.35, 3.71, 7.77], [4.38, 2.78, 8.29], [1.6, 5.85, 8.29], [0.33, 1.49, 9.01], [5.65, 4.56, 9.01], [1.5, 3.26, 9.98], [4.49, 0.19, 9.98], [2.37, 5.47, 10.4], [3.62, 2.39, 10.4], [0.65, 2.42, 12.01], [5.33, 5.49, 12.01], [1.48, 0.2, 12.39], [4.51, 3.27, 12.39], [2.71, 4.61, 13.3], [3.28, 1.54, 13.3], [4.5, 5.94, 14.2], [1.49, 2.87, 14.2], [5.34, 3.73, 14.59], [0.65, 0.65, 14.59], [3.65, 0.65, 16.25], [2.34, 3.73, 16.25], [4.48, 2.87, 16.64], [1.51, 5.94, 16.64], [0.29, 1.54, 17.54], [5.7, 4.61, 17.54], [1.51, 3.27, 18.45], [4.48, 0.2, 18.45], [2.34, 5.49, 18.83], [3.65, 2.42, 18.83], [0.65, 2.42, 20.5], [5.34, 5.49, 20.5], [1.49, 0.2, 20.88], [4.5, 3.27, 20.88], [2.71, 4.61, 21.78], [3.28, 1.54, 21.78], [4.5, 5.94, 22.69], [1.49, 2.87, 22.69], [5.34, 3.73, 23.07], [0.65, 0.65, 23.07], [3.65, 0.65, 24.74], [2.34, 3.73, 24.74], [4.48, 2.87, 25.12], [1.51, 5.94, 25.12], [0.29, 1.54, 26.03], [5.7, 4.61, 26.03], [1.51, 3.26, 26.94], [4.48, 0.19, 26.94], [2.34, 5.49, 27.31], [3.65, 2.41, 27.31], [0.67, 2.41, 28.96], [5.34, 5.49, 28.97], [1.5, 0.2, 29.34], [4.5, 3.25, 29.34], [2.7, 4.59, 30.29], [3.31, 1.5, 30.31], [4.54, 5.89, 31.17], [1.48, 2.83, 31.16], [5.32, 3.69, 31.51], [0.72, 0.59, 31.57], [2.49, 4.34, 56.2], [4.13, 2.57, 56.23], [0.86, 6.12, 56.23], [5.5, 4.34, 54.49], [2.5, 1.27, 54.4], [4.01, 5.87, 52.63], [1.01, 2.82, 52.63], [5.5, 1.27, 51.24], [2.51, 4.35, 51.26], [1.0, 5.87, 49.86], [4.01, 2.82, 49.86], [2.51, 1.27, 48.06], [5.51, 4.34, 48.06], [1.01, 2.82, 46.26], [4.01, 5.86, 46.27], [2.51, 4.35, 44.87], [5.5, 1.27, 44.89], [4.0, 2.8, 43.49], [1.01, 5.89, 43.49], [5.5, 4.34, 41.69], [2.51, 1.27, 41.69], [4.01, 5.89, 39.89], [1.02, 2.79, 39.89], [5.5, 1.27, 38.49], [2.51, 4.35, 38.51], [0.91, 5.77, 37.11], [4.04, 2.85, 37.15], [2.28, 1.33, 35.47], [5.53, 4.25, 35.09], [2.08, 3.49, 33.68], [4.29, 0.32, 33.75], [5.78, 2.29, 33.27]], "relaxed_positions_A": [[3.63, 0.63, 7.78], [2.35, 3.71, 7.77], [4.38, 2.78, 8.29], [1.6, 5.85, 8.29], [0.33, 1.49, 9.01], [5.65, 4.56, 9.01], [1.5, 3.26, 9.98], [4.49, 0.19, 9.98], [2.37, 5.47, 10.4], [3.62, 2.39, 10.4], [0.65, 2.42, 12.01], [5.33, 5.49, 12.01], [1.48, 0.2, 12.39], [4.51, 3.27, 12.39], [2.71, 4.61, 13.3], [3.28, 1.54, 13.3], [4.5, 5.94, 14.2], [1.49, 2.87, 14.2], [5.34, 3.73, 14.59], [0.65, 0.65, 14.59], [3.65, 0.65, 16.25], [2.34, 3.73, 16.25], [4.48, 2.87, 16.64], [1.51, 5.94, 16.64], [0.29, 1.54, 17.54], [5.7, 4.61, 17.54], [1.51, 3.27, 18.45], [4.48, 0.2, 18.45], [2.34, 5.49, 18.83], [3.65, 2.42, 18.83], [0.65, 2.42, 20.5], [5.34, 5.49, 20.5], [1.49, 0.2, 20.88], [4.5, 3.27, 20.88], [2.71, 4.61, 21.78], [3.28, 1.54, 21.78], [4.5, 5.94, 22.69], [1.49, 2.87, 22.69], [5.34, 3.73, 23.07], [0.65, 0.65, 23.07], [3.65, 0.65, 24.74], [2.34, 3.73, 24.74], [4.48, 2.87, 25.12], [1.51, 5.94, 25.12], [0.29, 1.54, 26.03], [5.7, 4.61, 26.03], [1.51, 3.27, 26.93], [4.48, 0.2, 26.93], [2.34, 5.49, 27.32], [3.64, 2.41, 27.32], [0.66, 2.41, 28.96], [5.34, 5.49, 28.97], [1.5, 0.21, 29.36], [4.49, 3.25, 29.36], [2.69, 4.59, 30.31], [3.31, 1.5, 30.32], [4.55, 5.88, 31.17], [1.46, 2.83, 31.15], [5.33, 3.72, 31.52], [0.7, 0.6, 31.6], [2.54, 4.33, 56.16], [4.18, 2.56, 56.19], [0.91, 6.11, 56.19], [5.56, 4.33, 54.46], [2.56, 1.25, 54.36], [4.06, 5.86, 52.6], [1.06, 2.8, 52.6], [5.56, 1.26, 51.21], [2.56, 4.33, 51.22], [1.06, 5.86, 49.83], [4.06, 2.81, 49.83], [2.56, 1.26, 48.03], [5.56, 4.33, 48.03], [1.07, 2.81, 46.23], [4.07, 5.85, 46.23], [2.56, 4.34, 44.83], [5.56, 1.26, 44.85], [4.05, 2.79, 43.45], [1.07, 5.88, 43.45], [5.56, 4.33, 41.65], [2.57, 1.26, 41.65], [4.06, 5.88, 39.85], [1.07, 2.78, 39.86], [5.56, 1.26, 38.46], [2.56, 4.33, 38.48], [0.93, 5.73, 37.09], [4.08, 2.82, 37.13], [2.27, 1.35, 35.5], [5.53, 4.24, 35.08], [2.02, 3.49, 33.7], [4.24, 0.27, 33.76], [5.75, 2.23, 33.24]], "largest_force_eV_per_A": 0.024}, "notes_on_the_results": {"known_limit": "Our DFT code often warns that a k-mesh, which is shifted off Γ, lacks the crystal's symmetry. For 107 bulk crystals with that warning, the HSE06 gaps were within 0.1 eV of VASP's. Its effect on the slabs is untested. ", "warnings": ["Cu₂CdSnTe₄'s bare levels, and so the dipole, are those of its partly filled plane, and may be far from a real surface's. So may the line-up, where the crystals hardly bond.", "The joined cell has rearranged, moving an atom of Cu in Cu₂CdSnTe₄ by 1.5 Å, and another search could end elsewhere.", "Alone, the slab of Cu₂CdSnTe₄ has rearranged, moving an atom of Cu by 1.4 Å. Its bare levels are that slab's, and the work is measured against it."]}, "run_times": ["structure search with the learned potential PET-MAD and D3 (92 atoms): 170 s on 16 vCPUs (Intel Xeon).", "r²SCAN+rVV10 potentials and edges of a bulk crystal in our DFT code, 2 runs (8 to 20 atoms): 7 to 8 s each on 16 vCPUs (AMD EPYC).", "HSE06 band edges of a bulk crystal in our DFT code (20 atoms): 10 s on 60 vCPUs (AMD EPYC).", "HSE06 band edges of a bulk crystal in our DFT code (8 atoms): 22 s on 16 vCPUs (Intel Xeon).", "r²SCAN+rVV10 relaxation of a slab in our DFT code, 3 runs (32 to 92 atoms): 93 to 1,635 s each on 16 vCPUs (Intel Xeon).", "r²SCAN+rVV10 single point of a slab in our DFT code, 3 runs (32 to 92 atoms): 39 to 164 s each on 16 vCPUs (AMD EPYC, Intel Xeon)."]}